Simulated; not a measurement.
{"formula": "LaNi8Si3", "space_group": "C2/c", "property": "orbital make-up of the electronic states", "method": {"name": "r²SCAN, with Löwdin's projections of the states", "program": "our DFT code", "known_error": "In our tests on 61 crystals, our DFT code and VASP agreed within 0.05 eV on a centre and 1 point on a share nine times in ten, but another choice of orbitals often changes a share by 10 to 60% of itself, and typically moves a centre by 0.1 eV, or by 0.3 for an early metal's d and 0.7 for a metal's p."}, "notes": ["Our DFT code projects the states on free atoms' orbitals, made orthogonal by Löwdin's method, and our own script averages over energy, so counts and shares are approximate.", "A shell's centre is the mean energy of the middle 80% of its filled states, over all its element's atoms, and its marks are the means around their 10% and 90% points. Its count includes its share of the bonds, so a formally empty shell has one too.", "Energies are from the Fermi level, and states are counted down to −12 eV, or −17 for La 5d and Si 3p. A shell may have gaps between its marks, so its centre is a mean and needn't be a level. Weight in a distant band can pull a mark far out, and the centre too.", "Densities of states are of both spins, and are converged to about 5%, except beside narrow peaks and in dips. Those at the Fermi level are averaged over about 0.1 eV, so beside a steep edge they take in its tail.", "The rest of the states lies in shells that aren't named, such as most elements' outer s, or in no orbital, as between the atoms. Most metals' empty p shells aren't projected on, so their neighbours' counts and shares take in part of that weight.", "The d shell of La is wide enough to take in part of the neighbours' states, so its weight in the filled states and at the Fermi level can be too high.", "The f shell of La is empty in the free atom, so its count is mixed in from other states, and its weight in the filled states and at the Fermi level depends much on the projection."], "values": {"filled_shells": {"La 5d": {"electrons_per_atom": 2.5, "centre_eV": -3.14, "lower_mark_eV": -7.4, "upper_mark_eV": -0.7}, "La 4f": {"electrons_per_atom": 0.2, "centre_eV": -2.1, "lower_mark_eV": -4.7, "upper_mark_eV": -0.4}, "Ni 3d": {"electrons_per_atom": 8.9, "centre_eV": -2.11, "lower_mark_eV": -3.9, "upper_mark_eV": -0.7}, "Si 3p": {"electrons_per_atom": 3.1, "centre_eV": -4.52, "lower_mark_eV": -7.4, "upper_mark_eV": -1.4}}, "states_at_the_fermi_level_per_eV_per_atom": 0.65, "mean_states_per_eV_per_atom_in_ranges_from_the_fermi_level": {"−1.5 to 0 eV": 1.5, "−0.3 to 0 eV": 0.8, "0 to 0.3 eV": 0.61, "0 to 1.5 eV": 0.47}, "shares_at_the_fermi_level_percent": {"Ni 3d": 69, "Si 3p": 14, "La 5d": 6, "La 4f": 1, "the rest": 10}, "states_at_the_fermi_level_per_eV_per_atom_of_its_element": {"La 5d": 0.45, "La 4f": 0.061, "Ni 3d": 0.67, "Si 3p": 0.37}}, "structure": {"cell": {"a": 6.308, "b": 13.763, "c": 7.485, "beta": 113.5}, "sites": [["La", "4e", 0, 0.3679, 0.25], ["Ni", "4a", 0, 0, 0], ["Ni", "4e", 0, 0.8771, 0.25], ["Ni", "8f", 0.0222, 0.1665, 0.4195], ["Ni", "8f", 0.1376, 0.2915, 0.6709], ["Ni", "8f", 0.1391, 0.4244, 0.9289], ["Si", "4c", 0.25, 0.25, 0], ["Si", "8f", 0.2263, 0.0477, 0.3237]], "relaxed_in": "r²SCAN", "starting_structure": "a guess, made by putting other elements into another crystal's structure, and relaxing or resizing it with learned potentials"}, "ground_state": {"method": "r²SCAN", "program": "our DFT code", "energy_above_hull_meV_per_atom": 22, "magnetic_order": "none"}, "notes_on_the_results": {"notes": ["Within 1.5 eV of the Fermi level the density of states, per eV and atom and averaged over about 0.1 eV, is highest (2.25) at −1.40 eV. Within 1.5 eV of the Fermi level it is lowest (0.26) at +1.35 eV."]}, "run_times": {"this_property": ["Our DFT code, r²SCAN single point with density of states (24 atoms, 245 k-points, 1,690-point k-mesh for the density of states): 3.8 min on 16 vCPUs (Intel Xeon)."]}}